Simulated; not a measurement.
{"material": "P6₃mc GaN(11-20) on Pnma MoO₃(100)", "family": "junctions of semiconductors and insulators", "design": {"substrate": "MoO3", "film": "GaN", "fit": 1}, "method": "One abrupt interface between two stoichiometric slabs in vacuum, at 0 K, with the film strained to the substrate. Indices are on the axes of each space group's standard setting. Each crystal was relaxed beforehand in r²SCAN+rVV10 in VASP. The learned potential PET-MAD ranked its faces and endings, and with D3 chose the arrangement, and but for magnetic metals and some other magnets set the film's thinning and inner displacements and each slab's far face, which DFT holds as they are. r²SCAN+rVV10 in our DFT code (PAW, 480 eV, dipole correction) relaxed up to 6 Å on each side of the interface, and the same atoms of each slab alone, for up to three pairs of endings. The values are those of the pair with the highest work of separation less the cost of its two cuts, which is the potential's less what the bare slabs gain in DFT. Band edges are those of the unstrained bulk crystals in HSE06, plus any spin–orbit shift from r²SCAN in VASP, lined up by the atoms' potentials in each slab's middle, and followed to the interface along any field there.", "check_against_measurements": {"summary": "The valence offsets were compared with published measurements on 103 pairs, whatever face was measured, and the conduction offsets on 40, many of them derived from measured gaps. They were 0.91 and 0.93 eV off (root mean square). Half of the valence offsets were within 0.38 eV, but 19 missed by over 1 eV, and the worst by 3.9 eV. Sorted afterwards, those with a face that is said to be made neutral by a partly filled plane, or with a warning of a field, did no better than predicting no change, and those with a gap of over 6 eV were about 1.2 eV off. The work and the dipole are unchecked. About a fifth of the library was added after this comparison: most of its magnets, ordered alloys and semimetals, every crystal of over 24 atoms, and those with Pr, Nd or a noble gas.", "properties": {"valence offset": {"bar": "missed, with a mean error in a change of 0.92 eV, against a bar of 0.35 and 1.76 for predicting no change", "least_change_taken_as_resolved": "0.95 eV"}, "conduction offset": {"bar": "missed, with a mean error in a change of 0.70 eV, against a bar of 0.35 and 1.42 for predicting no change", "least_change_taken_as_resolved": "0.95 eV"}}}, "warnings": ["Nothing tests how far the two crystals would react in time, or whether this interface could be grown. Other faces, endings or oxygen contents can give very different values."], "substrate": {"formula": "MoO3", "space_group": "Pnma", "lattice_lengths_A": [13.616, 3.687, 3.901], "face": "(100)", "cells_in_the_ending": 1, "outer_planes_before_relaxing": "O, MoO at 1.8 Å, O at 2.2 Å", "on_the_relaxed_bare_face": "each element's outermost atom lies at a depth of 0.0 Å for O and 1.7 Å for Mo", "hse06_gap_eV": 3.2, "r2scan_rvv10_gap_without_spin_orbit_coupling_eV": 2.25, "spin_orbit_coupling_included": true, "bare_ionisation_energy_eV": 9.58, "bare_electron_affinity_eV": 6.37}, "film": {"formula": "GaN", "space_group": "P6_3mc", "lattice_lengths_A": [3.182, 3.182, 5.183], "face": "(11-20)", "cells_in_the_ending": 1, "outer_planes_before_relaxing": "Ga₂N₂, Ga₂N₂ at 1.6 Å", "on_the_relaxed_bare_face": "each element's outermost atom lies at a depth of 0.0 Å for N and 0.2 Å for Ga", "note": "The lattice lengths are the unstrained crystal's, and the bare levels the strained film's.", "hse06_gap_eV": 3.2, "r2scan_rvv10_gap_without_spin_orbit_coupling_eV": 2.32, "spin_orbit_coupling_included": true, "bare_ionisation_energy_eV": 6.65, "bare_electron_affinity_eV": 3.45}, "fit": "1 cell of GaN(11-20) on 2 of MoO₃(100), with [1-100] along [011], in 28.8 Å² and 96 atoms; the film is strained by +4.6% and −3.8% in the plane and +0.3% along its normal", "values": {"valence_offset_eV": 2.33, "conduction_offset_eV": 2.32, "work_of_separation_J_per_m2": 0.81, "shortest_distance_across_A": 2.0, "interface_dipole_eV": -0.6, "alignment": "staggered (type II), with the lower conduction edge in MoO₃ and the higher valence edge in GaN"}, "standard_errors": {}, "definitions": {"valence_offset_eV": "The film's valence edge less the substrate's.", "conduction_offset_eV": "The film's conduction edge less the substrate's.", "work_of_separation_J_per_m2": "The energy to part the interface into two relaxed slabs, with the film still strained.", "shortest_distance_across_A": "The shortest distance between an atom of the substrate and one of the film.", "interface_dipole_eV": "How far joining raises the film's levels against the substrate's, from where a common vacuum level puts them."}, "search": ["the learned potential PET-MAD, with D3's dispersion, relaxed 32 placings, and has a work of separation of 0.89 J/m² for this one", "MoO₃ ends, before relaxing and in one cell of its face, in O, MoO at 1.8 Å, O at 2.2 Å", "GaN ends, before relaxing and in one cell of its face, in Ga₂N₂, Ga₂N₂ at 1.6 Å"], "other_endings": [], "bonding": "shortest distance across 2.00 Å (Ga–O, the film's atom first); contacts within 1.17 times their covalent radii and 0.7 Å of both atoms' shortest: Ga–O 7.0 per nm² at 2.00 Å", "structure": {"cell_A": [[3.687, 3.901, 0.0], [-3.687, 3.901, 0.0], [0.0, 0.0, 53.76]], "symbols": "O Mo O O O O Mo O O Mo O O O O Mo O O Mo O O O O Mo O O Mo O O O O Mo O O Mo O O O O Mo O O Mo O O O O Mo O Ga Ga N N Ga Ga N N Ga Ga N N Ga Ga N N Ga Ga N N Ga Ga N N Ga Ga N N Ga Ga N N Ga Ga N N Ga Ga N N Ga Ga N N Ga Ga N N", "substrate_atoms": 48, "positions_from_the_learned_potential_A": [[-2.77, 4.01, 7.38], [-2.77, 4.18, 9.03], [0.92, 2.02, 9.25], [-0.93, 3.89, 9.58], [0.92, 3.9, 11.41], [-0.93, 5.78, 11.71], [2.76, 3.61, 11.94], [2.77, 3.77, 13.6], [0.92, 1.82, 14.2], [0.92, 1.65, 15.87], [0.92, 3.82, 16.09], [-0.92, 5.85, 16.4], [0.92, 1.95, 18.22], [-0.92, 3.98, 18.52], [-0.92, 6.15, 18.75], [-0.92, 5.99, 20.41], [-2.77, 4.04, 21.01], [-2.76, 4.19, 22.65], [0.94, 2.03, 22.91], [-0.94, 3.87, 23.27], [0.93, 3.91, 25.01], [-0.93, 5.77, 25.32], [2.75, 3.58, 25.55], [2.56, 3.7, 27.26], [0.92, 4.01, 7.38], [0.92, 4.18, 9.03], [0.92, 5.92, 9.25], [2.76, 3.89, 9.58], [-2.77, 3.9, 11.41], [-0.93, 1.88, 11.71], [-0.92, 3.61, 11.94], [-0.92, 3.77, 13.6], [0.92, 5.72, 14.2], [0.92, 5.55, 15.87], [-2.77, 3.82, 16.09], [-0.92, 1.95, 16.4], [0.92, 5.85, 18.22], [2.77, 3.98, 18.52], [-0.92, 2.25, 18.75], [-0.92, 2.08, 20.41], [0.92, 4.04, 21.01], [0.92, 4.18, 22.67], [0.9, 5.91, 22.92], [2.78, 3.93, 23.28], [-2.77, 3.88, 25.22], [-0.9, 1.88, 25.47], [-0.88, 3.61, 25.56], [-0.78, 3.93, 27.25], [-0.06, 5.86, 46.16], [0.79, 2.89, 46.16], [2.54, 3.43, 46.38], [-0.6, 4.09, 46.38], [-1.71, 3.94, 44.83], [2.62, 4.6, 44.83], [0.66, 1.53, 44.8], [1.26, 6.04, 44.79], [0.15, 5.9, 43.18], [0.76, 2.65, 43.18], [2.5, 3.48, 43.2], [-0.61, 4.1, 43.2], [-1.69, 3.95, 41.61], [2.6, 4.59, 41.61], [0.66, 1.52, 41.61], [1.25, 6.05, 41.61], [0.16, 5.9, 40.01], [0.76, 2.64, 40.01], [2.5, 3.47, 40.01], [-0.59, 4.1, 40.01], [-1.69, 3.95, 38.42], [2.6, 4.59, 38.41], [0.66, 1.52, 38.41], [1.25, 6.05, 38.42], [0.16, 5.9, 36.82], [0.76, 2.64, 36.82], [2.5, 3.47, 36.82], [-0.59, 4.1, 36.82], [-1.69, 3.95, 35.22], [2.6, 4.59, 35.22], [0.66, 1.52, 35.22], [1.25, 6.05, 35.22], [0.15, 5.9, 33.62], [0.76, 2.64, 33.62], [2.5, 3.47, 33.65], [-0.59, 4.09, 33.65], [-1.68, 3.94, 32.04], [2.61, 4.6, 32.03], [0.67, 1.52, 32.06], [1.25, 6.04, 32.06], [0.15, 5.89, 30.41], [0.79, 2.64, 30.4], [2.51, 3.46, 30.45], [-0.57, 4.08, 30.47], [-1.81, 3.9, 28.99], [2.63, 4.76, 28.97], [0.71, 1.45, 28.93], [1.27, 6.03, 28.91]], "relaxed_positions_A": [[-2.77, 4.01, 7.38], [-2.77, 4.18, 9.03], [0.92, 2.02, 9.25], [-0.93, 3.89, 9.58], [0.92, 3.9, 11.41], [-0.93, 5.78, 11.71], [2.76, 3.61, 11.94], [2.77, 3.77, 13.6], [0.92, 1.82, 14.2], [0.92, 1.65, 15.87], [0.92, 3.82, 16.09], [-0.92, 5.85, 16.4], [0.92, 1.95, 18.22], [-0.92, 3.98, 18.52], [-0.92, 6.15, 18.75], [-0.92, 5.99, 20.41], [-2.77, 4.04, 21.01], [-2.76, 4.19, 22.67], [0.95, 2.04, 22.88], [-0.93, 3.9, 23.24], [0.92, 3.87, 24.96], [-0.91, 5.81, 25.29], [2.75, 3.65, 25.52], [2.61, 3.71, 27.23], [0.92, 4.01, 7.38], [0.92, 4.18, 9.03], [0.92, 5.92, 9.25], [2.76, 3.89, 9.58], [-2.77, 3.9, 11.41], [-0.93, 1.88, 11.71], [-0.92, 3.61, 11.94], [-0.92, 3.77, 13.6], [0.92, 5.72, 14.2], [0.92, 5.55, 15.87], [-2.77, 3.82, 16.09], [-0.92, 1.95, 16.4], [0.92, 5.85, 18.22], [2.77, 3.98, 18.52], [-0.92, 2.25, 18.75], [-0.92, 2.08, 20.41], [0.92, 4.04, 21.01], [0.92, 4.19, 22.67], [0.89, 5.94, 22.89], [2.77, 3.97, 23.25], [-2.76, 3.88, 25.06], [-0.93, 1.91, 25.47], [-0.91, 3.68, 25.52], [-0.82, 3.97, 27.21], [-0.06, 5.87, 46.14], [0.79, 2.9, 46.14], [2.55, 3.44, 46.36], [-0.59, 4.1, 46.36], [-1.71, 3.95, 44.81], [2.63, 4.61, 44.81], [0.66, 1.54, 44.78], [1.27, 6.05, 44.77], [0.15, 5.91, 43.15], [0.76, 2.66, 43.15], [2.51, 3.49, 43.18], [-0.6, 4.11, 43.18], [-1.68, 3.96, 41.58], [2.61, 4.6, 41.58], [0.66, 1.53, 41.58], [1.25, 6.06, 41.58], [0.16, 5.91, 39.99], [0.76, 2.65, 39.99], [2.51, 3.48, 39.99], [-0.59, 4.11, 39.99], [-1.68, 3.96, 38.39], [2.61, 4.6, 38.39], [0.66, 1.53, 38.39], [1.25, 6.06, 38.39], [0.16, 5.91, 36.8], [0.76, 2.65, 36.8], [2.51, 3.48, 36.8], [-0.59, 4.11, 36.8], [-1.68, 3.96, 35.2], [2.61, 4.6, 35.2], [0.66, 1.53, 35.2], [1.25, 6.06, 35.2], [0.16, 5.91, 33.61], [0.77, 2.65, 33.61], [2.51, 3.48, 33.61], [-0.59, 4.11, 33.61], [-1.68, 3.96, 32.02], [2.61, 4.61, 32.02], [0.67, 1.53, 32.03], [1.25, 6.05, 32.03], [0.15, 5.91, 30.39], [0.78, 2.65, 30.39], [2.51, 3.48, 30.42], [-0.57, 4.1, 30.43], [-1.81, 3.93, 28.95], [2.62, 4.76, 28.94], [0.7, 1.47, 28.9], [1.28, 6.05, 28.89]], "largest_force_eV_per_A": 0.05}, "run_times": ["structure search with the learned potential PET-MAD and D3 (96 atoms): 208 s on 16 vCPUs (Intel Xeon).", "r²SCAN+rVV10 potentials and edges of a bulk crystal in our DFT code, 2 runs (4 to 16 atoms): 6 s each on 16 vCPUs (AMD EPYC, Intel Xeon).", "HSE06 band edges of a bulk crystal in our DFT code, 2 runs (4 to 16 atoms): 9 to 13 s each on 16 vCPUs (Intel Xeon).", "r²SCAN+rVV10 relaxation of a slab in our DFT code, 3 runs (48 to 96 atoms): 79 to 699 s each on 16 vCPUs (Intel Xeon).", "r²SCAN+rVV10 single point of a slab in our DFT code, 3 runs (48 to 96 atoms): 16 to 52 s each on 16 vCPUs (AMD EPYC, Intel Xeon)."]}